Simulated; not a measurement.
{"material": "P6₃/mmc Ti₃Al(10-10) on F-43m ZnTe(110)", "family": "metals on semiconductors and insulators", "design": {"substrate": "ZnTe", "film": "Ti3Al", "fit": 1}, "method": "One abrupt interface between two stoichiometric slabs in vacuum, at 0 K, with the film strained to the substrate. Indices are on the axes of each space group's standard setting. Each crystal was relaxed beforehand in r²SCAN+rVV10 in VASP. The learned potential PET-MAD ranked its faces and endings, and with D3 chose the arrangement, and but for magnetic metals and some other magnets set the film's thinning and inner displacements and each slab's far face, which DFT holds as they are. r²SCAN+rVV10 in our DFT code (PAW, 480 eV, dipole correction) relaxed up to 6 Å on each side of the interface, and the same atoms of each slab alone, for up to three pairs of endings. The values are those of the pair with the highest work of separation less the cost of its two cuts, which is the potential's less what the bare slabs gain in DFT. Band edges are those of the unstrained bulk crystals in HSE06, plus any spin–orbit shift from r²SCAN in VASP, lined up by the atoms' potentials in each slab's middle, and followed to the interface along any field there.", "check_against_measurements": {"summary": "The barriers were compared with published measurements on 249 pairs, whatever face was measured and with a pair's two barriers related by its measured gap, and were 0.45 eV off for electrons and 0.53 for holes (root mean square), with the largest misses on wide gaps. Their differences between two substrates under one metal beat predicting none, though for electrons only narrowly without the gaps of over 5 eV, but those between two metals on one substrate didn't: they were 0.44 eV off against 0.38, though 70% of those measured at 0.2 eV or more had the right sign. The works were compared with those of 62 pairs, mostly from liquid drops on ceramics or glass and then raised by 28% (the median by which the solid metals' calculated surface energies exceed their liquids' measured surface tensions), and were 0.76 J/m² too high on average, most of all on nitrides, SiC and diamond, and their differences were worse than predicting none (1.04 against 0.54 J/m²). The dipole is unchecked. Where two metals' barriers were calculated to differ by 0.65 eV or more, the measured difference was typically a third of that, so a ranking of metals is the calculation's, and may not hold in real contacts. The 25 electron barriers that were calculated at 0.6 eV or less, with 1.5 eV or more for holes, were 0.5 eV too low on average. About a fifth of the library was added after this comparison: most of its magnets, ordered alloys and semimetals, every crystal of over 24 atoms, and those with Pr, Nd or a noble gas. Eleven electron barriers with those metals, seven of them Cr's, were then 0.77 eV off, or 0.43 without Cr on BN, which was 2.2 eV too low. Three more were stopped unfinished.", "properties": {"electron barrier": {"bar": "missed, with an error in a change of substrate of 0.63 eV, against a bar of 0.40 and 1.31 for predicting no change", "least_change_taken_as_resolved": "0.65 eV"}, "hole barrier": {"bar": "missed, with an error in a change of substrate of 0.80 eV, against a bar of 0.40 and 1.71 for predicting no change", "least_change_taken_as_resolved": "0.8 eV"}}, "failed": {"a barrier's change between two metals on one substrate": "an error of 0.44 eV, against a bar of 0.40 and 0.38 for predicting no change", "work of separation": "an error in a change of 1.04 J/m², against a bar of 0.45 and 0.54 for predicting no change"}}, "known_limit": "Against measurements of liquid metals on crystals with a gap, this method's works of separation did worse than predicting no change. They are those of ideal, clean faces, and can be many times the measured ones, above all on diamond, SiC and nitrides. Our DFT code often warns that a k-mesh, which is shifted off Γ, lacks the crystal's symmetry. For 107 bulk crystals with that warning, the HSE06 gaps were within 0.1 eV of VASP's. Its effect on the slabs is untested.", "warnings": ["Nothing tests how far the two crystals would react in time, or whether this interface could be grown. Other faces, endings or oxygen contents can give very different values."], "caution": "Some of these results are doubtful; see the notes after them.", "substrate": {"formula": "ZnTe", "space_group": "F-43m", "lattice_lengths_A": [6.085, 6.085, 6.085], "face": "(110)", "cells_in_the_ending": 1, "outer_planes_before_relaxing": "ZnTe, ZnTe at 2.2 Å", "on_the_relaxed_bare_face": "each element's outermost atom lies at a depth of 0.0 Å for Te and 0.7 Å for Zn", "hse06_gap_eV": 2.03, "r2scan_rvv10_gap_without_spin_orbit_coupling_eV": 1.83, "spin_orbit_coupling_included": true, "bare_ionisation_energy_eV": 5.37, "bare_electron_affinity_eV": 3.34}, "film": {"formula": "Ti3Al", "space_group": "P6_3/mmc", "lattice_lengths_A": [5.74, 5.74, 4.624], "face": "(10-10)", "cells_in_the_ending": 1, "outer_planes_before_relaxing": "TiAl, Ti₂ at 0.8 Å, Ti₂ at 2.5 Å", "on_the_relaxed_bare_face": "each element's outermost atom lies at a depth of 0.0 Å for Ti and 0.1 Å for Al", "note": "The lattice lengths are the unstrained crystal's, and the bare levels the strained film's.", "bare_work_function_eV": 4.18}, "fit": "4 cells of Ti₃Al(10-10) on 4 of ZnTe(110), with [1-213] along [1-1-2], in 104.7 Å² and 168 atoms; the film is strained by +2.4% and −3.6% in the plane and +1.1% along its normal", "values": {"electron_barrier_eV": 0.82, "hole_barrier_eV": 1.21, "work_of_separation_J_per_m2": 1.7, "shortest_distance_across_A": 2.51, "interface_dipole_eV": 0.02}, "standard_errors": {"work_of_separation_J_per_m2": 0.06, "electron_barrier_eV": 0.09, "hole_barrier_eV": 0.09, "interface_dipole_eV": 0.43, "shortest_distance_across_A": 0.02}, "definitions": {"electron_barrier_eV": "The substrate's conduction edge less the Fermi level.", "hole_barrier_eV": "The Fermi level less the substrate's valence edge.", "work_of_separation_J_per_m2": "The energy to part the interface into two relaxed slabs, with the film still strained.", "shortest_distance_across_A": "The shortest distance between an atom of the substrate and one of the film.", "interface_dipole_eV": "How far joining raises the film's levels against the substrate's, from where a common vacuum level puts them.", "standard_errors": "Rough allowances for tied endings, a field in a slab, charge in r²SCAN's bands or a semimetal's gap on the k-mesh. They aren't statistical, and leave out the method's own error."}, "search": ["the learned potential PET-MAD, with D3's dispersion, relaxed 32 placings of 2 pairs of endings, and has a work of separation of 1.90 J/m² for this one", "ZnTe ends, before relaxing and in one cell of its face, in ZnTe, ZnTe at 2.2 Å", "Ti₃Al ends, before relaxing and in one cell of its face, in TiAl, Ti₂ at 0.8 Å, Ti₂ at 2.5 Å"], "other_endings": ["in the same DFT with Ti₃Al ending in Ti₂, TiAl at 0.8 Å, TiAl at 2.5 Å, which ranks 0.00 J/m² behind: electron barrier 1.00 eV, hole barrier 1.04 eV, dipole −0.84 eV and work of separation 1.82 J/m², with a bare work function of 3.50 eV for Ti₃Al and Al–Zn nearest across (its joined cell's furthest atom, of Zn, moved 3.01 Å; less sure, for a rearranged joined cell and the start of a reaction or of mixing)", "another pair of endings ties with the first, in this ranking or in the potential's alone, so its values could have come first"], "bonding": "shortest distance across 2.51 Å (Al–Zn, the film's atom first); contacts within 1.17 times their covalent radii and 0.7 Å of both atoms' shortest: Al–Zn 3.8 per nm² at 2.51–2.65 Å, Ti–Zn 10.5 per nm² at 2.53–2.98 Å, Al–Te 1.9 per nm² at 2.70–2.77 Å, Ti–Te 14.3 per nm² at 2.75–3.41 Å", "structure": {"cell_A": [[4.303, 6.085, 0.0], [-12.909, 6.085, 0.0], [0.0, 0.0, 46.08]], "symbols": "Zn Te Zn Te Zn Te Zn Te Zn Te Zn Te Zn Te Zn Te Zn Te Zn Te Zn Te Zn Te Zn Te Zn Te Zn Te Zn Te Zn Te Zn Te Zn Te Zn Te Zn Te Zn Te Zn Te Zn Te Zn Te Zn Te Zn Te Zn Te Zn Te Zn Te Zn Te Zn Te Zn Te Zn Te Zn Te Zn Te Ti Al Ti Ti Ti Ti Al Ti Ti Al Ti Ti Ti Ti Al Ti Ti Al Ti Ti Ti Ti Al Ti Ti Al Ti Ti Ti Ti Al Ti Ti Al Ti Ti Ti Ti Al Ti Ti Al Ti Ti Ti Ti Al Ti Ti Al Ti Ti Ti Ti Al Ti Ti Al Ti Ti Ti Ti Al Ti Ti Al Ti Ti Ti Ti Al Ti Ti Al Ti Ti Ti Ti Al Ti Ti Al Ti Ti Ti Ti Al Ti Ti Al Ti Ti Ti Ti Al Ti", "substrate_atoms": 72, "positions_from_the_learned_potential_A": [[-8.61, 5.62, 7.51], [-6.46, 10.49, 6.78], [-6.46, 9.14, 9.05], [-8.61, 7.61, 9.15], [-8.61, 12.16, 11.3], [-6.45, 10.63, 11.25], [-6.45, 9.13, 13.42], [-8.61, 7.61, 13.42], [-8.61, 6.09, 15.57], [-6.45, 10.65, 15.57], [-6.45, 9.13, 17.72], [-8.61, 7.61, 17.72], [-8.65, 6.01, 19.79], [-6.53, 10.59, 19.9], [-6.65, 8.89, 21.91], [-8.68, 7.2, 22.11], [-8.85, 5.38, 24.35], [-7.09, 10.34, 24.15], [-4.31, 5.62, 7.51], [-6.46, 4.4, 6.78], [-6.46, 3.06, 9.05], [-4.31, 7.61, 9.15], [-8.61, 6.07, 11.3], [-6.45, 4.55, 11.25], [-2.15, 9.13, 13.42], [-4.3, 7.61, 13.42], [-4.3, 6.09, 15.57], [-6.45, 4.56, 15.57], [-2.15, 9.13, 17.72], [-4.3, 7.61, 17.72], [-4.23, 6.21, 19.91], [-6.38, 4.69, 19.81], [-6.33, 3.37, 22.02], [-4.19, 7.91, 21.97], [-3.66, 6.83, 24.31], [-6.01, 5.23, 24.17], [-8.61, 11.7, 7.51], [2.15, 4.4, 6.78], [2.15, 3.06, 9.05], [-0.0, 1.53, 9.15], [0.0, 6.07, 11.3], [2.15, 4.55, 11.25], [2.15, 3.04, 13.42], [0.0, 1.52, 13.42], [0.0, 0.0, 15.57], [2.15, 4.56, 15.57], [2.15, 3.04, 17.72], [-0.0, 1.52, 17.72], [4.25, 6.04, 19.88], [2.12, 4.49, 19.96], [-10.77, 8.75, 21.84], [-0.07, 1.28, 22.24], [-1.8, 1.85, 24.62], [2.18, 3.62, 24.34], [-0.01, 5.62, 7.51], [-2.15, 4.4, 6.78], [-2.15, 3.06, 9.05], [-0.0, 7.61, 9.15], [-4.3, 6.07, 11.3], [-2.15, 4.55, 11.25], [-2.15, 3.04, 13.42], [-0.0, 7.61, 13.42], [0.0, 6.09, 15.57], [-2.15, 4.56, 15.57], [-2.15, 3.04, 17.72], [-0.0, 7.61, 17.72], [0.04, 6.12, 19.87], [-2.11, 4.66, 19.78], [-1.99, 3.03, 21.78], [0.04, 7.82, 21.95], [-0.11, 7.03, 24.46], [-1.83, 4.94, 23.66], [-0.67, 7.11, 39.3], [-3.36, 6.35, 39.2], [-1.47, 4.41, 38.36], [-4.15, 3.72, 38.37], [-4.72, 5.99, 36.77], [-2.0, 6.7, 36.76], [-2.82, 4.07, 35.89], [-5.51, 3.3, 35.82], [-3.36, 6.35, 34.32], [-0.67, 7.11, 34.24], [-4.18, 3.66, 33.39], [-1.46, 4.47, 33.39], [-2.01, 6.75, 31.74], [-4.72, 5.94, 31.73], [-5.51, 3.3, 30.88], [-2.82, 4.07, 30.81], [-0.69, 7.11, 29.31], [-3.37, 6.35, 29.2], [-1.45, 4.44, 28.33], [-4.16, 3.72, 28.37], [-4.81, 5.97, 26.76], [-2.06, 6.61, 26.6], [-2.85, 3.89, 26.0], [-5.54, 3.12, 25.93], [-7.12, 10.15, 39.3], [-9.81, 9.39, 39.2], [-7.93, 7.46, 38.36], [-10.61, 6.77, 38.37], [1.73, 2.95, 36.77], [-8.45, 9.75, 36.76], [-9.28, 7.11, 35.89], [-11.96, 6.35, 35.82], [-9.81, 9.39, 34.32], [-7.13, 10.15, 34.24], [-10.63, 6.7, 33.39], [-7.92, 7.51, 33.39], [-8.46, 9.79, 31.74], [1.74, 2.9, 31.73], [-11.96, 6.35, 30.88], [-9.27, 7.11, 30.81], [-7.12, 10.16, 29.29], [-9.78, 9.39, 29.23], [-7.92, 7.48, 28.3], [-10.65, 6.72, 28.38], [1.72, 2.88, 26.94], [-8.46, 9.78, 26.62], [-9.34, 7.16, 26.04], [-12.11, 6.73, 25.36], [-6.05, 5.59, 39.3], [-8.74, 4.83, 39.2], [-2.55, 8.98, 38.36], [-5.23, 8.29, 38.37], [-5.8, 10.55, 36.77], [-7.38, 5.18, 36.76], [-3.9, 8.63, 35.89], [-6.59, 7.87, 35.82], [-8.74, 4.83, 34.32], [-6.05, 5.58, 34.24], [-5.25, 8.23, 33.39], [-2.54, 9.03, 33.39], [-7.39, 5.23, 31.74], [-5.79, 10.51, 31.73], [-6.59, 7.87, 30.88], [-3.9, 8.63, 30.81], [-6.07, 5.58, 29.31], [-8.75, 4.82, 29.2], [-2.56, 8.95, 28.33], [-5.29, 8.26, 28.33], [-5.83, 10.58, 26.69], [-7.45, 5.17, 26.71], [-3.95, 8.65, 25.99], [-6.63, 7.82, 25.63], [0.41, 2.54, 39.3], [-2.28, 1.79, 39.2], [3.91, 5.93, 38.36], [1.23, 5.25, 38.37], [0.65, 7.51, 36.77], [-0.92, 2.14, 36.76], [2.56, 5.59, 35.89], [-0.13, 4.83, 35.82], [-2.28, 1.78, 34.32], [0.41, 2.54, 34.24], [1.2, 5.18, 33.39], [3.91, 5.99, 33.39], [-0.93, 2.19, 31.74], [0.66, 7.46, 31.73], [-0.13, 4.83, 30.88], [2.56, 5.59, 30.81], [0.42, 2.55, 29.4], [-2.3, 1.77, 29.28], [3.95, 5.92, 28.3], [1.22, 5.21, 28.37], [0.62, 7.45, 26.85], [-0.9, 2.1, 26.99], [2.53, 5.71, 25.98], [-0.08, 4.47, 25.75]], "relaxed_positions_A": [[-8.61, 5.62, 7.51], [-6.46, 10.49, 6.78], [-6.46, 9.14, 9.05], [-8.61, 7.61, 9.15], [-8.61, 12.16, 11.3], [-6.45, 10.63, 11.25], [-6.45, 9.13, 13.42], [-8.61, 7.61, 13.42], [-8.61, 6.09, 15.57], [-6.45, 10.65, 15.57], [-6.45, 9.13, 17.72], [-8.61, 7.61, 17.72], [-8.64, 6.0, 19.8], [-6.52, 10.58, 19.88], [-6.66, 8.89, 21.92], [-8.67, 7.2, 22.1], [-8.84, 5.23, 24.44], [-7.12, 10.35, 24.16], [-4.31, 5.62, 7.51], [-6.46, 4.4, 6.78], [-6.46, 3.06, 9.05], [-4.31, 7.61, 9.15], [-8.61, 6.07, 11.3], [-6.45, 4.55, 11.25], [-2.15, 9.13, 13.42], [-4.3, 7.61, 13.42], [-4.3, 6.09, 15.57], [-6.45, 4.56, 15.57], [-2.15, 9.13, 17.72], [-4.3, 7.61, 17.72], [-4.24, 6.22, 19.94], [-6.37, 4.68, 19.81], [-6.33, 3.36, 22.05], [-4.2, 7.91, 21.98], [-3.62, 6.88, 24.34], [-6.03, 5.25, 24.18], [-8.61, 11.7, 7.51], [2.15, 4.4, 6.78], [2.15, 3.06, 9.05], [-0.0, 1.53, 9.15], [0.0, 6.07, 11.3], [2.15, 4.55, 11.25], [2.15, 3.04, 13.42], [0.0, 1.52, 13.42], [0.0, 0.0, 15.57], [2.15, 4.56, 15.57], [2.15, 3.04, 17.72], [0.0, 1.52, 17.72], [4.26, 6.05, 19.89], [2.12, 4.49, 19.93], [-10.76, 8.72, 21.79], [-0.08, 1.31, 22.21], [-1.82, 1.92, 24.69], [2.18, 3.59, 24.34], [-0.01, 5.62, 7.51], [-2.15, 4.4, 6.78], [-2.15, 3.06, 9.05], [-0.0, 7.61, 9.15], [-4.3, 6.07, 11.3], [-2.15, 4.55, 11.25], [-2.15, 3.04, 13.42], [0.0, 7.61, 13.42], [0.0, 6.09, 15.57], [-2.15, 4.56, 15.57], [-2.15, 3.04, 17.72], [0.0, 7.61, 17.72], [0.04, 6.12, 19.89], [-2.12, 4.65, 19.78], [-2.03, 3.02, 21.78], [0.03, 7.78, 21.94], [-0.09, 7.02, 24.48], [-1.85, 4.93, 23.66], [-0.68, 7.11, 39.33], [-3.37, 6.35, 39.23], [-1.48, 4.42, 38.4], [-4.16, 3.73, 38.4], [-4.74, 5.99, 36.8], [-2.01, 6.71, 36.8], [-2.83, 4.07, 35.93], [-5.52, 3.31, 35.86], [-3.37, 6.35, 34.35], [-0.68, 7.11, 34.28], [-4.19, 3.67, 33.43], [-1.48, 4.47, 33.43], [-2.02, 6.75, 31.77], [-4.73, 5.94, 31.77], [-5.52, 3.31, 30.92], [-2.83, 4.07, 30.84], [-0.69, 7.13, 29.34], [-3.37, 6.35, 29.22], [-1.44, 4.45, 28.36], [-4.17, 3.73, 28.41], [-4.79, 6.0, 26.75], [-2.03, 6.62, 26.62], [-2.85, 3.93, 26.04], [-5.52, 3.1, 25.92], [-7.13, 10.15, 39.33], [-9.82, 9.4, 39.23], [-7.94, 7.46, 38.4], [-10.62, 6.77, 38.4], [1.72, 2.95, 36.8], [-8.46, 9.75, 36.8], [-9.29, 7.11, 35.93], [-11.98, 6.35, 35.86], [-9.83, 9.39, 34.35], [-7.14, 10.15, 34.28], [-10.64, 6.71, 33.43], [-7.93, 7.51, 33.43], [-8.47, 9.8, 31.77], [1.73, 2.9, 31.77], [-11.98, 6.35, 30.92], [-9.29, 7.11, 30.84], [-7.13, 10.15, 29.33], [-9.8, 9.39, 29.27], [-7.94, 7.47, 28.37], [-10.7, 6.73, 28.38], [1.73, 2.89, 26.97], [-8.47, 9.76, 26.59], [-9.32, 7.14, 26.06], [-12.07, 6.81, 25.32], [-6.06, 5.59, 39.33], [-8.75, 4.83, 39.23], [-2.56, 8.98, 38.4], [-5.24, 8.29, 38.4], [-5.81, 10.56, 36.8], [-7.39, 5.19, 36.8], [-3.91, 8.63, 35.93], [-6.6, 7.87, 35.86], [-8.75, 4.83, 34.35], [-6.06, 5.59, 34.28], [-5.26, 8.23, 33.43], [-2.55, 9.04, 33.43], [-7.4, 5.23, 31.77], [-5.8, 10.51, 31.77], [-6.6, 7.87, 30.92], [-3.91, 8.63, 30.84], [-6.06, 5.6, 29.34], [-8.76, 4.83, 29.22], [-2.56, 8.97, 28.39], [-5.29, 8.28, 28.39], [-5.86, 10.58, 26.7], [-7.43, 5.19, 26.72], [-3.93, 8.69, 26.04], [-6.61, 7.84, 25.77], [0.4, 2.55, 39.33], [-2.29, 1.79, 39.23], [3.9, 5.94, 38.4], [1.22, 5.25, 38.4], [0.64, 7.51, 36.8], [-0.93, 2.14, 36.8], [2.55, 5.59, 35.93], [-0.14, 4.83, 35.86], [-2.3, 1.79, 34.35], [0.39, 2.55, 34.28], [1.19, 5.19, 33.43], [3.9, 5.99, 33.43], [-0.94, 2.19, 31.77], [0.65, 7.47, 31.77], [-0.14, 4.83, 30.92], [2.55, 5.59, 30.84], [0.4, 2.56, 29.43], [-2.3, 1.77, 29.31], [3.96, 5.89, 28.35], [1.22, 5.22, 28.39], [0.61, 7.48, 26.87], [-0.86, 2.07, 27.02], [2.51, 5.7, 26.0], [-0.07, 4.43, 25.74]], "largest_force_eV_per_A": 0.047}, "notes_on_the_results": {"warnings": ["The joined cell has rearranged, moving an atom of Zn in ZnTe by 2.7 Å, and another search could end elsewhere.", "The crystals have begun to react or mix, and the values include that. These atoms have lost at least half of their shortest bonds to their own crystal, and are bonded to the other: 1 Te of ZnTe (from Zn to Al)."]}, "run_times": ["structure search with the learned potential PET-MAD and D3 (168 atoms): 298 s on 16 vCPUs (AMD EPYC).", "r²SCAN+rVV10 potentials and edges of a bulk crystal in our DFT code (2 atoms): 4 s on 16 vCPUs (AMD EPYC).", "HSE06 band edges of a bulk crystal in our DFT code (2 atoms): 26 s on 16 vCPUs (Intel Xeon).", "r²SCAN+rVV10 relaxation of a slab in our DFT code, 5 runs (72 to 168 atoms): 33 to 582 s each on 16 vCPUs (AMD EPYC).", "r²SCAN+rVV10 single point of a slab in our DFT code, 5 runs (72 to 168 atoms): 32 to 309 s each on 16 vCPUs (AMD EPYC, Intel Xeon)."]}